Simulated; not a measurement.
{"material": "P6₃/mmc PtSn(10-11) on P4/nmm BaHCl(101)", "family": "metals on semiconductors and insulators", "design": {"substrate": "BaHCl", "film": "PtSn", "fit": 1}, "method": "One abrupt interface between two stoichiometric slabs in vacuum, at 0 K, with the film strained to the substrate. Indices are on the axes of each space group's standard setting. Each crystal was relaxed beforehand in r²SCAN+rVV10 in VASP. The learned potential PET-MAD ranked its faces and endings, and with D3 chose the arrangement, and but for magnetic metals and some other magnets set the film's thinning and inner displacements and each slab's far face, which DFT holds as they are. r²SCAN+rVV10 in our DFT code (PAW, 480 eV, dipole correction) relaxed up to 6 Å on each side of the interface, and the same atoms of each slab alone, for up to three pairs of endings. The values are those of the pair with the highest work of separation less the cost of its two cuts, which is the potential's less what the bare slabs gain in DFT. Band edges are those of the unstrained bulk crystals in HSE06, plus any spin–orbit shift from r²SCAN in VASP, lined up by the atoms' potentials in each slab's middle, and followed to the interface along any field there.", "check_against_measurements": {"summary": "The barriers were compared with published measurements on 249 pairs, whatever face was measured and with a pair's two barriers related by its measured gap, and were 0.45 eV off for electrons and 0.53 for holes (root mean square), with the largest misses on wide gaps. Their differences between two substrates under one metal beat predicting none, though for electrons only narrowly without the gaps of over 5 eV, but those between two metals on one substrate didn't: they were 0.44 eV off against 0.38, though 70% of those measured at 0.2 eV or more had the right sign. The works were compared with those of 62 pairs, mostly from liquid drops on ceramics or glass and then raised by 28% (the median by which the solid metals' calculated surface energies exceed their liquids' measured surface tensions), and were 0.76 J/m² too high on average, most of all on nitrides, SiC and diamond, and their differences were worse than predicting none (1.04 against 0.54 J/m²). The dipole is unchecked. Where two metals' barriers were calculated to differ by 0.65 eV or more, the measured difference was typically a third of that, so a ranking of metals is the calculation's, and may not hold in real contacts. The 25 electron barriers that were calculated at 0.6 eV or less, with 1.5 eV or more for holes, were 0.5 eV too low on average. About a fifth of the library was added after this comparison: most of its magnets, ordered alloys and semimetals, every crystal of over 24 atoms, and those with Pr, Nd or a noble gas. Eleven electron barriers with those metals, seven of them Cr's, were then 0.77 eV off, or 0.43 without Cr on BN, which was 2.2 eV too low. Three more were stopped unfinished.", "properties": {"electron barrier": {"bar": "missed, with an error in a change of substrate of 0.63 eV, against a bar of 0.40 and 1.31 for predicting no change", "least_change_taken_as_resolved": "0.65 eV"}, "hole barrier": {"bar": "missed, with an error in a change of substrate of 0.80 eV, against a bar of 0.40 and 1.71 for predicting no change", "least_change_taken_as_resolved": "0.8 eV"}}, "failed": {"a barrier's change between two metals on one substrate": "an error of 0.44 eV, against a bar of 0.40 and 0.38 for predicting no change", "work of separation": "an error in a change of 1.04 J/m², against a bar of 0.45 and 0.54 for predicting no change"}}, "known_limit": "Against measurements of liquid metals on crystals with a gap, this method's works of separation did worse than predicting no change. They are those of ideal, clean faces, and can be many times the measured ones, above all on diamond, SiC and nitrides.", "warnings": ["Nothing tests how far the two crystals would react in time, or whether this interface could be grown. Other faces, endings or oxygen contents can give very different values."], "caution": "Some of these results are doubtful; see the notes after them.", "substrate": {"formula": "BaHCl", "space_group": "P4/nmm", "lattice_lengths_A": [4.369, 4.369, 7.188], "face": "(101)", "cells_in_the_ending": 1, "outer_planes_before_relaxing": "Cl, H at 0.6 Å, Ba at 1.3 Å, Ba at 1.7 Å", "on_the_relaxed_bare_face": "each element's outermost atom lies at a depth of 0.0 Å for Cl, 0.4 Å for H and 1.1 Å for Ba", "hse06_gap_eV": 4.43, "r2scan_rvv10_gap_without_spin_orbit_coupling_eV": 3.65, "spin_orbit_coupling_included": true, "bare_ionisation_energy_eV": 6.64, "bare_electron_affinity_eV": 2.2}, "film": {"formula": "PtSn", "space_group": "P6_3/mmc", "lattice_lengths_A": [4.128, 4.128, 5.466], "face": "(10-11)", "cells_in_the_ending": 1, "outer_planes_before_relaxing": "Pt, PtSn at 1.4 Å, Sn at 1.7 Å, Pt at 3.0 Å", "on_the_relaxed_bare_face": "each element's outermost atom lies at a depth of 0.0 Å for Pt and 0.9 Å for Sn", "note": "The lattice lengths are the unstrained crystal's, and the bare levels the strained film's.", "bare_work_function_eV": 4.88}, "fit": "4 cells of PtSn(10-11) on 3 of BaHCl(101), with [1-210] along [10-1], in 110.2 Å² and 154 atoms; the film is strained by +1.9% and +0.3% in the plane and −0.9% along its normal", "values": {"electron_barrier_eV": 1.88, "hole_barrier_eV": 2.55, "work_of_separation_J_per_m2": 0.91, "shortest_distance_across_A": 1.61, "interface_dipole_eV": 0.79}, "standard_errors": {}, "definitions": {"electron_barrier_eV": "The substrate's conduction edge less the Fermi level.", "hole_barrier_eV": "The Fermi level less the substrate's valence edge.", "work_of_separation_J_per_m2": "The energy to part the interface into two relaxed slabs, with the film still strained.", "shortest_distance_across_A": "The shortest distance between an atom of the substrate and one of the film.", "interface_dipole_eV": "How far joining raises the film's levels against the substrate's, from where a common vacuum level puts them."}, "search": ["the learned potential PET-MAD, with D3's dispersion, relaxed 32 placings of 2 pairs of endings, and has a work of separation of 0.95 J/m² for this one", "BaHCl ends, before relaxing and in one cell of its face, in Cl, H at 0.6 Å, Ba at 1.3 Å, Ba at 1.7 Å", "PtSn ends, before relaxing and in one cell of its face, in Pt, PtSn at 1.4 Å, Sn at 1.7 Å, Pt at 3.0 Å"], "other_endings": ["in the same DFT with PtSn ending in PtSn, Sn at 0.5 Å, Pt at 1.7 Å, PtSn at 3.1 Å, which ranks 0.24 J/m² behind: electron barrier 1.57 eV, hole barrier 2.87 eV, dipole +0.75 eV and work of separation 0.67 J/m², with a bare work function of 4.52 eV for PtSn and Pt–H nearest across (its joined cell's furthest atom, of Cl, moved 0.78 Å)"], "bonding": "shortest distance across 1.61 Å (Pt–H, the film's atom first); contacts within 1.17 times their covalent radii and 0.7 Å of both atoms' shortest: Pt–H 1.8 per nm² at 1.61–1.64 Å, Pt–Cl 1.8 per nm² at 2.43–2.67 Å, Pt–Ba 2.7 per nm² at 3.35–4.06 Å, Sn–Ba 0.9 per nm² at 3.94 Å", "structure": {"cell_A": [[0.0, 8.411, 0.0], [-13.107, 0.0, 0.0], [0.0, 0.0, 43.2]], "symbols": "Cl H Ba Ba H Cl Cl H Ba Ba H Cl Cl H Ba Ba H Cl Cl H Ba Ba H Cl Cl H Ba Ba H Cl Cl H Ba Ba H Cl Cl H Ba Ba H Cl Cl H Ba Ba H Cl Cl H Ba Ba H Cl Cl H Ba Ba H Cl Cl H Ba Ba H Cl Cl H Ba Ba H Cl Cl H Ba Ba H Cl Cl H Ba Ba H Cl Cl H Ba Ba H Cl Sn Pt Sn Pt Sn Pt Sn Pt Sn Pt Sn Pt Sn Pt Sn Pt Sn Pt Sn Pt Sn Pt Sn Pt Sn Pt Sn Pt Sn Pt Sn Pt Sn Pt Sn Pt Sn Pt Sn Pt Sn Pt Sn Pt Sn Pt Sn Pt Sn Pt Sn Pt Sn Pt Sn Pt Sn Pt Sn Pt Sn Pt Sn Pt", "substrate_atoms": 90, "positions_from_the_learned_potential_A": [[-6.55, 3.29, 6.97], [-6.55, 6.68, 7.39], [-8.73, 5.27, 8.1], [-6.55, 0.63, 8.56], [-8.74, 7.77, 9.2], [-8.74, 2.58, 9.94], [-6.55, 5.64, 10.56], [-6.55, 0.45, 11.17], [-8.74, 7.59, 11.93], [-6.55, 2.88, 12.26], [-8.74, 1.6, 13.04], [-8.74, 4.87, 13.61], [-6.55, 7.88, 14.33], [-6.55, 2.74, 14.9], [-8.74, 1.46, 15.68], [-6.55, 5.15, 15.99], [-8.74, 3.87, 16.77], [-8.74, 7.14, 17.34], [-6.55, 1.74, 18.07], [-6.55, 5.01, 18.64], [-8.74, 3.73, 19.41], [-6.55, 7.38, 19.78], [-8.74, 6.17, 20.54], [-8.82, 0.92, 21.23], [-6.54, 4.26, 21.66], [-6.54, 7.35, 22.4], [-8.66, 6.13, 23.3], [-6.41, 1.52, 23.29], [-6.88, 7.74, 24.81], [-8.81, 3.24, 24.08], [-2.18, 3.29, 6.97], [-2.18, 6.68, 7.39], [-4.36, 5.27, 8.1], [-2.18, 0.63, 8.56], [-4.37, 7.77, 9.2], [-4.37, 2.58, 9.94], [-2.18, 5.64, 10.56], [-2.18, 0.45, 11.17], [-4.37, 7.59, 11.93], [-2.18, 2.88, 12.26], [-4.37, 1.6, 13.04], [-4.37, 4.87, 13.61], [-2.18, 7.88, 14.33], [-2.18, 2.74, 14.9], [-4.37, 1.46, 15.68], [-2.18, 5.15, 15.99], [-4.37, 3.87, 16.77], [-4.37, 7.14, 17.34], [-2.18, 1.74, 18.07], [-2.18, 5.01, 18.64], [-4.37, 3.73, 19.41], [-2.19, 7.39, 19.74], [-4.36, 6.17, 20.52], [-4.33, 0.98, 20.98], [-2.19, 4.04, 21.64], [-2.22, 7.22, 22.4], [-4.4, 6.13, 23.33], [-2.26, 1.2, 23.53], [-4.45, 0.13, 24.08], [-4.23, 3.29, 24.31], [-10.92, 3.29, 6.97], [-10.92, 6.68, 7.39], [-13.1, 5.27, 8.1], [-10.92, 0.63, 8.56], [-13.11, 7.77, 9.2], [-13.11, 2.58, 9.94], [-10.92, 5.64, 10.56], [-10.92, 0.45, 11.17], [-13.11, 7.59, 11.93], [-10.92, 2.88, 12.26], [0.0, 1.6, 13.04], [0.0, 4.87, 13.61], [-10.92, 7.88, 14.33], [-10.92, 2.74, 14.9], [0.0, 1.46, 15.68], [-10.92, 5.15, 15.99], [0.0, 3.87, 16.77], [0.0, 7.14, 17.34], [-10.92, 1.74, 18.07], [-10.92, 5.01, 18.64], [0.0, 3.73, 19.41], [-10.91, 7.37, 19.81], [-0.02, 6.15, 20.42], [-13.04, 0.85, 21.28], [-10.92, 4.19, 21.62], [-10.93, 7.24, 22.71], [-0.07, 5.9, 23.0], [-10.88, 1.12, 23.88], [-0.33, 7.87, 24.79], [-13.02, 3.17, 24.14], [-2.73, 4.58, 36.23], [-4.48, 6.68, 35.97], [-6.1, 4.58, 35.86], [-1.98, 6.69, 34.68], [-4.49, 6.69, 33.34], [-6.29, 4.59, 33.1], [-1.52, 4.59, 32.92], [-3.96, 4.59, 31.65], [-6.4, 4.61, 30.37], [-1.66, 4.58, 30.17], [-3.42, 6.69, 29.94], [-5.86, 6.79, 28.72], [-1.8, 4.74, 27.43], [-3.55, 6.76, 27.17], [-5.32, 4.68, 27.01], [-1.16, 6.92, 25.86], [-9.28, 6.69, 36.23], [-11.03, 0.37, 35.97], [-12.65, 6.69, 35.86], [-8.53, 0.38, 34.68], [-11.04, 0.38, 33.34], [-12.84, 6.69, 33.1], [-8.07, 6.69, 32.92], [-10.52, 6.69, 31.65], [-12.97, 6.65, 30.39], [-8.18, 6.7, 30.2], [-9.97, 0.38, 29.95], [-12.42, 0.28, 28.73], [-8.33, 6.56, 27.49], [-10.1, 0.26, 27.17], [-11.83, 6.62, 26.93], [-7.76, 0.18, 25.89], [-2.73, 0.38, 36.23], [-4.48, 2.48, 35.97], [-6.1, 0.38, 35.86], [-1.98, 2.48, 34.68], [-4.49, 2.48, 33.34], [-6.29, 0.38, 33.1], [-1.52, 0.38, 32.92], [-3.96, 0.38, 31.65], [-6.41, 0.44, 30.39], [-1.63, 0.36, 30.22], [-3.43, 2.48, 29.97], [-5.88, 2.52, 28.67], [-1.85, 0.44, 27.56], [-3.53, 2.58, 27.3], [-5.29, 0.42, 26.91], [-1.04, 2.52, 26.22], [-9.28, 2.48, 36.23], [-11.03, 4.58, 35.97], [-12.65, 2.48, 35.86], [-8.53, 4.58, 34.68], [-11.04, 4.59, 33.34], [-12.84, 2.48, 33.1], [-8.07, 2.48, 32.92], [-10.52, 2.48, 31.65], [-12.97, 2.46, 30.38], [-8.2, 2.5, 30.18], [-9.98, 4.59, 29.99], [-12.46, 4.58, 28.7], [-8.34, 2.36, 27.46], [-10.1, 4.51, 27.32], [-11.74, 2.41, 27.23], [-7.68, 4.52, 26.01]], "relaxed_positions_A": [[-6.55, 3.29, 6.97], [-6.55, 6.68, 7.39], [-8.73, 5.27, 8.1], [-6.55, 0.63, 8.56], [-8.74, 7.77, 9.2], [-8.74, 2.58, 9.94], [-6.55, 5.64, 10.56], [-6.55, 0.45, 11.17], [-8.74, 7.59, 11.93], [-6.55, 2.88, 12.26], [-8.74, 1.6, 13.04], [-8.74, 4.87, 13.61], [-6.55, 7.88, 14.33], [-6.55, 2.74, 14.9], [-8.74, 1.46, 15.68], [-6.55, 5.15, 15.99], [-8.74, 3.87, 16.77], [-8.74, 7.14, 17.34], [-6.55, 1.74, 18.07], [-6.55, 5.01, 18.64], [-8.74, 3.73, 19.41], [-6.53, 7.37, 19.76], [-8.73, 6.16, 20.53], [-8.79, 0.9, 21.22], [-6.51, 4.2, 21.66], [-6.51, 7.33, 22.43], [-8.62, 6.04, 23.23], [-6.37, 1.46, 23.27], [-6.97, 7.78, 24.92], [-8.72, 3.17, 24.08], [-2.18, 3.29, 6.97], [-2.18, 6.68, 7.39], [-4.36, 5.27, 8.1], [-2.18, 0.63, 8.56], [-4.37, 7.77, 9.2], [-4.37, 2.58, 9.94], [-2.18, 5.64, 10.56], [-2.18, 0.45, 11.17], [-4.37, 7.59, 11.93], [-2.18, 2.88, 12.26], [-4.37, 1.6, 13.04], [-4.37, 4.87, 13.61], [-2.18, 7.88, 14.33], [-2.18, 2.74, 14.9], [-4.37, 1.46, 15.68], [-2.18, 5.15, 15.99], [-4.37, 3.87, 16.77], [-4.37, 7.14, 17.34], [-2.18, 1.74, 18.07], [-2.18, 5.01, 18.64], [-4.37, 3.73, 19.41], [-2.17, 7.4, 19.72], [-4.33, 6.17, 20.54], [-4.31, 0.98, 20.98], [-2.17, 4.0, 21.68], [-2.19, 7.21, 22.39], [-4.36, 6.09, 23.29], [-2.24, 1.2, 23.48], [-4.42, 0.09, 24.13], [-4.23, 3.26, 24.34], [-10.92, 3.29, 6.97], [-10.92, 6.68, 7.39], [-13.1, 5.27, 8.1], [-10.92, 0.63, 8.56], [-13.11, 7.77, 9.2], [-13.11, 2.58, 9.94], [-10.92, 5.64, 10.56], [-10.92, 0.45, 11.17], [-13.11, 7.59, 11.93], [-10.92, 2.88, 12.26], [0.0, 1.6, 13.04], [0.0, 4.87, 13.61], [-10.92, 7.88, 14.33], [-10.92, 2.74, 14.9], [0.0, 1.46, 15.68], [-10.92, 5.15, 15.99], [0.0, 3.87, 16.77], [0.0, 7.14, 17.34], [-10.92, 1.74, 18.07], [-10.92, 5.01, 18.64], [0.0, 3.73, 19.41], [-10.9, 7.38, 19.77], [0.01, 6.15, 20.44], [-13.01, 0.85, 21.29], [-10.92, 4.09, 21.67], [-10.89, 7.2, 22.71], [-0.04, 5.88, 23.01], [-10.81, 1.13, 23.77], [-0.34, 7.86, 24.83], [-12.97, 3.13, 24.2], [-2.81, 4.66, 36.28], [-4.56, 6.76, 36.03], [-6.18, 4.66, 35.91], [-2.06, 6.76, 34.73], [-4.57, 6.76, 33.39], [-6.37, 4.66, 33.15], [-1.61, 4.66, 32.97], [-4.05, 4.66, 31.71], [-6.48, 4.68, 30.4], [-1.77, 4.67, 30.21], [-3.5, 6.77, 29.97], [-5.93, 6.85, 28.78], [-1.89, 4.82, 27.48], [-3.62, 6.83, 27.22], [-5.37, 4.76, 27.03], [-1.21, 6.97, 25.9], [-9.37, 6.76, 36.28], [-11.12, 0.45, 36.03], [-12.73, 6.76, 35.91], [-8.62, 0.45, 34.73], [-11.12, 0.45, 33.39], [-12.93, 6.76, 33.15], [-8.16, 6.76, 32.97], [-10.6, 6.76, 31.71], [-13.08, 6.74, 30.46], [-8.29, 6.76, 30.22], [-10.05, 0.44, 29.98], [-12.5, 0.36, 28.8], [-8.45, 6.65, 27.53], [-10.21, 0.37, 27.19], [-11.92, 6.71, 27.03], [-7.82, 0.27, 25.96], [-2.81, 0.45, 36.28], [-4.56, 2.55, 36.03], [-6.18, 0.45, 35.91], [-2.06, 2.55, 34.73], [-4.57, 2.56, 33.39], [-6.37, 0.45, 33.15], [-1.61, 0.45, 32.97], [-4.05, 0.45, 31.71], [-6.5, 0.51, 30.43], [-1.75, 0.46, 30.24], [-3.53, 2.56, 30.01], [-5.98, 2.58, 28.69], [-1.91, 0.51, 27.56], [-3.6, 2.64, 27.37], [-5.36, 0.48, 26.98], [-1.18, 2.64, 26.19], [-9.37, 2.55, 36.28], [-11.12, 4.65, 36.03], [-12.73, 2.55, 35.91], [-8.62, 4.66, 34.73], [-11.12, 4.66, 33.39], [-12.93, 2.56, 33.15], [-8.16, 2.56, 32.97], [-10.6, 2.56, 31.71], [-13.08, 2.55, 30.44], [-8.3, 2.57, 30.22], [-10.08, 4.66, 30.02], [-12.55, 4.68, 28.77], [-8.46, 2.45, 27.51], [-10.21, 4.58, 27.34], [-11.89, 2.49, 27.32], [-7.75, 4.6, 26.12]], "largest_force_eV_per_A": 0.048}, "notes_on_the_results": {"warnings": ["The joined cell has rearranged, moving an atom of H in BaHCl by 2.0 Å, and another search could end elsewhere."]}, "run_times": ["structure search with the learned potential PET-MAD and D3 (154 atoms): 231 s on 16 vCPUs (AMD EPYC).", "r²SCAN+rVV10 potentials and edges of a bulk crystal in our DFT code (6 atoms): 5 s on 16 vCPUs (AMD EPYC).", "HSE06 band edges of a bulk crystal in our DFT code (6 atoms): 6 s on 16 vCPUs (AMD EPYC).", "r²SCAN+rVV10 relaxation of a slab in our DFT code, 5 runs (64 to 154 atoms): 46 to 657 s each on 16 vCPUs (AMD EPYC, Intel Xeon).", "r²SCAN+rVV10 single point of a slab in our DFT code, 2 runs (154 atoms): 196 to 217 s each on 60 vCPUs (Intel Xeon).", "r²SCAN+rVV10 single point of a slab in our DFT code, 3 runs (64 to 90 atoms): 80 to 121 s each on 16 vCPUs (AMD EPYC, Intel Xeon)."]}